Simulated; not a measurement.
{"formula": "InI2Br", "space_group": "P-1", "property": "effective masses", "method": {"name": "r²SCAN+rVV10 without spin–orbit coupling or phonons, as the bare bands' conductivity masses, averaged over each edge's carriers at 300 K", "program": "The DFT code and BoltzTraP2 26.3.1", "known_error": "In our tests against HSE06 with spin–orbit coupling, r²SCAN's mean masses were 8% off for the electrons of 12 semiconductors and 13% off for the holes of nine, which were mostly too light."}, "notes": ["A carrier's mass is the harmonic mean over directions.", "The distance to the next band is the least at one k-point, among the states within 0.1 eV of the edge.", "Spin–orbit coupling on its heavy atoms can change the masses markedly.", "Coordinates of k are in the reciprocal axes of the conventional cell.", "The remaining notes are on the crystal's structure and ground state.", "The gap of a halide in r²SCAN+rVV10 is typically 25 to 35% too narrow, by our tests.", "With spin–orbit coupling a gap in r²SCAN+rVV10 is usually too narrow, so it needn't be nearer the real one than the gap without."], "caution": "Some of these results are doubtful; see the notes after them.", "structure": {"cell": {"a": 7.014, "b": 7.071, "c": 7.737, "alpha": 64.21, "beta": 65.66, "gamma": 61.38}, "sites": [["In", "2i", 0.1635, 0.1649, -0.0002], ["I", "2i", 0.0863, 0.4161, 0.2523], ["I", "2i", 0.4227, 0.7601, 0.2562], ["Br", "2i", 0.2142, 0.9304, 0.7728]], "relaxed_in": "r²SCAN+rVV10", "starting_structure": "a guess, made by putting other elements into another crystal's structure, and relaxing or resizing it with learned potentials"}, "values": {"electron_mass_mₑ": 1.0, "electron_masses_by_direction_mₑ": {"at 14° from [110]": 0.6, "at 17° from [10−1]": 1.1, "at 23° from [01−1]": 2.3}, "electron_mass_within_layers_mₑ": 0.86, "electron_density_of_states_mass_mₑ": 1.6, "effective_density_of_conduction_states_at_300_K_per_cm3": 4.9e+19, "conduction_bottom_at": "near k = (0.46, 0.58, 0.38)", "distance_to_the_next_conduction_band_eV": 0.59, "hole_mass_mₑ": 2.3, "hole_masses_by_direction_mₑ": {"at 27° from the normal to the bc plane": 1.4, "at 21° from [011]": 2.4, "at 16° from [1−11]": 5.2}, "hole_mass_within_layers_mₑ": 2.1, "hole_density_of_states_mass_mₑ": 7.7, "effective_density_of_valence_states_at_300_K_per_cm3": 5.4e+20, "valence_top_at": "near k = (0.36, 0.67, 0.2)", "distance_to_the_next_valence_band_eV": 0.01}, "ground_state": {"method": "r²SCAN+rVV10", "program": "dft", "energy_above_hull_meV_per_atom": 3, "magnetic_order": "none"}, "notes_on_the_results": {"notes": ["The valence band comes within 0.02 eV of its top at a point near k = (0.03, 0.16, −0.09) too.", "With spin–orbit coupling the valence top is at Γ, so the holes' masses may differ from these."]}, "run_times": {"this_property": ["r²SCAN+rVV10 single point with band energies, 5 runs (8 atoms, 48 k-points): from 10 s to 21 s (both of those: bands at 320 k-points) on 16 vCPUs, summing to 73 s.", "r²SCAN+rVV10 single point with band energies (8 atoms, 48 k-points, bands at 2 k-points): 15 s on 4 vCPUs (Intel Xeon).", "BoltzTraP2, band interpolation and Boltzmann transport (8 atoms, 8 bands, 586 irreducible k-points): 9 s on 4 vCPUs (AMD EPYC).", "Together these used 21 vCPU-minutes."]}}